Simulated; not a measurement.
{"reaction": "Ru(C2H5)Cp(CO)2 + AlI3 → RuCpI(CO)2 + Al(C2H5)I2", "what": "Exchange of ligands in the gas: C2H5 on Ru changes places with I on the Al of AlI3.", "abbreviations": {"Cp": "cyclopentadienyl, C5H5"}, "about": "One reaction of two uncharged molecules in the gas. The first is a precursor for atomic layer or chemical vapour deposition, a fragment of one or the product of its earlier exchanges, and the other a co-reactant, etchant, by-product or radical that it may meet. Such reactions run where doses overlap, and are only analogues of those on a surface. The reaction was listed by rule, so the same pair may react faster in another way, and its molecules may never have been made. Each is taken as a monomer, though some, such as BH3 and many of Al's, dimerise. Formulas show which atoms are joined, and no multiple bonds.", "method": {"program": "PySCF 2.15.1, in Gaussian basis sets with density fitting. Elements beyond Kr have scalar-relativistic core potentials, and lighter ones no relativity.", "search": "The learned potential OrbMol-v2 searched each molecule's shapes, conformers and spins. It sought the path from random guesses with the bonds half made, and by drawing the free molecules together, and followed each saddle down on both sides. Isomers of one complex are taken to interconvert freely.", "structures": "The lowest few forms of each molecule and the lowest path's saddles were relaxed in ωB97X-D3(BJ), in def2-TZVP with def2-SVP on C and H. So were that path's intermediates, and the reactants' complex and the deepest one where the potential binds them by over 34 kJ/mol, in one whole spin. That functional also gave the harmonic vibrations (by finite differences), the dipoles, the Mayer bond orders and the Hirshfeld charges, whose free atoms are spherical, spin-restricted Hartree–Fock ones.", "energies": "Single points on those structures in def2-TZVPD, with no counterpoise correction. ωB97M-V is the main method, and each molecule has the spin that is lowest in it. Open shells are unrestricted, and so is a singlet saddle, pair's complex or molecule with a partly filled d shell, where ωB97X-D3(BJ) finds that lower. Those states were tested for stability only in that functional, from which the others start. The d⁰ molecules of Cr, Ru and Os were tested too, unless a doubt says otherwise, but are taken as open shells only where all four functionals prefer that by 8 kJ/mol or more, since exact exchange favours it. Other singlet molecules are restricted and untested. r²SCAN has no exact exchange, and usually puts barriers too low. Spin–orbit coupling is left out, but for the levels of free O, OH and halogen atoms, which are from separate first-order PBE0 runs in our DFT code.", "thermal_terms": "Ideal gases at 1 bar, of rigid rotors with unscaled harmonic vibrations, each in one conformer. The entropy of modes under about 100 cm⁻¹ is damped by Grimme's formula. All the methods share these terms.", "rates": "Transition-state theory from the free reactants over each saddle, with Eckart's tunnelling. That is in series with their meeting, as hard spheres 5 Å across, and with the products' parting, by detailed balance with such a meeting (or for a single product, with its falling apart at kT/h). They're forward rates, in the limit of high pressure, with any complex in a steady state. An error of 10 kJ/mol changes one eightfold at 300 °C. The shared entropies' error can be tenfold too, and isn't in the spread."}, "known_errors": ["Against measurements on small molecules, ωB97M-V missed three of our five marks. Its reaction enthalpies are off by 7 kJ/mol on average (8%) in 27 cases with no transition metal, which passed, and by 20 (24%) in 14 with one, which missed. Its 16 rates of abstraction are off threefold on average, which passed. Its 12 other rates are off twentyfold, and their changes between like cases by 106%, which missed. The worst are its only two of transition metals: Ti(NMe2)4 with NH3 is ten million times too slow, for no known reason, and Fe(CO)4 with H2, which changes spin, 20,000 times too fast. Its 20 activation energies are off by 7 kJ/mol (42%), which missed. In that order CCSD(T), which lacks that Ti case, is off by 6%, 16%, elevenfold, eightfold and 21%. Four more cases have no calculated rate. Nearly all the rates are of silanes and germanes, and none is of Mo, W, Ru, Rh or Ir, nor of an exchange between centres, a silylation, an addition to an oxo or a transfer of O.", "In 47 random cases with a rate, most of them small, a separate search from other random starts gave one over ten times higher in 1 (2%), by 300,000 times, and over ten times lower in 2.", "DFT refines only the potential's lowest saddle for a stage, unless that fails. "], "molecules": {"Ru(C2H5)Cp(CO)2": {"spin": "singlet", "reacting_bonds": ["Ru–C 2.13 Å, order 0.91"], "charges_e": ["Ru +0.33"], "dipole_D": 2.94, "symmetry_number": 1}, "AlI3": {"spin": "singlet", "reacting_bonds": ["Al–I 2.43 Å, order 1.29"], "charges_e": ["Al +0.35"], "dipole_D": 0.01, "symmetry_number": 6}, "RuCpI(CO)2": {"spin": "singlet", "reacting_bonds": ["Ru–I 2.65 Å, order 0.92"], "charges_e": ["Ru +0.29"], "dipole_D": 5.83, "symmetry_number": 1}, "Al(C2H5)I2": {"spin": "singlet", "reacting_bonds": ["Al–C 1.94 Å, order 1.09"], "charges_e": ["Al +0.43"], "dipole_D": 1.84, "symmetry_number": 1}}, "reaction_enthalpy_at_298_K_kJ_mol": {"ωB97M-V": -12.6, "PW6B95-D3(BJ)": -8.2, "PBE0-D3(BJ)": -6.1, "r²SCAN-D4": 4.4, "range": "17.0 kJ/mol, of values near zero", "signs": "differ"}, "of_which_zero_point_kJ_mol": -2.7, "reaction_entropy_at_298_K_J_mol_K": 20.9, "ωB97M-V_reaction_free_energy_at_1_bar_kJ_mol": {"100 °C": -20.1, "200 °C": -21.7, "300 °C": -23.3, "400 °C": -24.8}, "paths": [{"whole_spin": "singlet", "tries": 200, "path": "The lowest found. A lower one may exist.", "stages": [{"imaginary_mode_cm-1": "119i", "enthalpy_over_the_free_reactants_at_298_K_kJ_mol": {"ωB97M-V": 12.4, "PW6B95-D3(BJ)": 7.9, "PBE0-D3(BJ)": 13.2, "r²SCAN-D4": 25.9, "range": "18.0 kJ/mol, 121% of their mean size", "signs": "agree"}, "of_which_zero_point_kJ_mol": -2.2, "entropy_at_298_K_J_mol_K": -190.3, "parting": ["Ru–C 3.11 Å, order 0.14", "Al–I 2.57 Å, order 0.80"], "forming": ["Ru–I 3.40 Å, order 0.23", "Al–C 1.96 Å, order 0.96"], "charge_on_the_first_reactants_atoms_e": 0.4, "structure_Å": "Ru 0.00 0.00 0.00; C -1.09 2.91 0.18; H -2.05 2.43 -0.08; H -0.30 2.11 0.19; C -0.70 4.01 -0.79; H -0.64 3.67 -1.84; H -1.44 4.83 -0.76; H 0.27 4.45 -0.52; C 1.25 -1.31 1.31; H 0.83 -2.00 2.04; C 1.44 -1.57 -0.10; H 1.28 -2.52 -0.61; C 2.04 -0.39 -0.68; H 2.33 -0.28 -1.72; C 2.10 0.61 0.32; H 2.47 1.63 0.22; C 1.62 0.02 1.55; H 1.51 0.57 2.49; C -0.51 0.54 -1.75; O -0.73 0.83 -2.83; C -1.59 -1.07 0.19; O -2.46 -1.79 0.29; Al -1.05 3.23 2.12; I -1.64 0.84 2.85; I -2.63 4.88 3.09; I 1.35 3.65 2.78"}], "lowest_complexes_found": [{"what": "the products' complex", "enthalpy_over_the_free_reactants_at_298_K_kJ_mol": {"ωB97M-V": -111.6, "PW6B95-D3(BJ)": -109.2, "PBE0-D3(BJ)": -105.9, "r²SCAN-D4": -80.2, "range": "31.4 kJ/mol, 31% of their mean size", "signs": "agree"}, "entropy_at_298_K_J_mol_K": -179.8, "parting": ["Ru–C 5.81 Å, order 0.00", "Al–I 2.66 Å, order 0.62"], "forming": ["Ru–I 2.66 Å, order 0.77", "Al–C 1.95 Å, order 1.08"], "charge_on_the_first_reactants_atoms_e": 0.21}, {"what": "the reactants' complex", "enthalpy_over_the_free_reactants_at_298_K_kJ_mol": {"ωB97M-V": -58.4, "PW6B95-D3(BJ)": -59.6, "PBE0-D3(BJ)": -61.2, "r²SCAN-D4": -62.7, "range": "4.3 kJ/mol, 7% of their mean size", "signs": "agree"}, "entropy_at_298_K_J_mol_K": -188.5, "parting": ["Ru–C 2.13 Å, order 0.92", "Al–I 2.47 Å, order 1.15"], "forming": ["Ru–I 4.59 Å, order 0.00", "Al–C 4.82 Å, order 0.00"], "other_bonds_between_the_two": ["O–Al 1.97 Å, order 0.50"], "charge_on_the_first_reactants_atoms_e": 0.24}]}], "rates": {"°C": [100, 200, 300, 400], "log10_rate_constant_cm3_per_molecule_and_s": {"ωB97M-V": [-18.3, -17.9, -17.6, -17.4], "PW6B95-D3(BJ)": [-17.6, -17.4, -17.2, -17.1], "PBE0-D3(BJ)": [-18.4, -18.0, -17.7, -17.5], "r²SCAN-D4": [-20.2, -19.4, -18.9, -18.5], "range": [2.6, 2.0, 1.7, 1.4]}, "ωB97M-V_log10_chance_per_collision": [-8.5, -8.2, -8.0, -7.8], "ωB97M-V_limited_at_300_°C_by": "a saddle", "ωB97M-V_tunnelling_factor_at_the_highest_saddle": [1.0, 1.0, 1.0, 1.0]}, "run_times": ["search over shapes, conformers and spins, with the learned potential OrbMol-v2, 4 runs (4 to 22 atoms): 13 to 219 s each on 4 vCPUs (AMD EPYC).", "ωB97X-D3(BJ) relaxations and vibrations, and single points in four functionals, in PySCF, 4 runs (4 to 22 atoms): 127 to 4,046 s each on 8 vCPUs (AMD EPYC).", "search for a reaction's path, with the learned potential OrbMol-v2, 2 runs (26 atoms): 1,169 to 1,532 s each on 16 vCPUs (AMD EPYC, Intel Xeon).", "ωB97X-D3(BJ) saddle search and vibrations, and single points in four functionals, in PySCF (26 atoms): 3,482 s on 32 vCPUs (AMD EPYC).", "ωB97X-D3(BJ) relaxation of a complex, its vibrations, and single points in four functionals, in PySCF, 2 runs (26 atoms): 5,578 to 5,663 s each on 32 vCPUs (AMD EPYC)."]}